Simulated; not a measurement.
{"material": "I-42d CuGaSe₂(101) on R3m MoS₂(0001)", "family": "junctions of semiconductors and insulators", "design": {"substrate": "MoS2 R3m", "film": "CuGaSe2", "fit": 1}, "method": "One abrupt interface between two stoichiometric slabs in vacuum, at 0 K, with the film strained to the substrate. Indices are on the axes of each space group's standard setting. Each crystal was relaxed beforehand in r²SCAN+rVV10 in VASP. The learned potential PET-MAD ranked its faces and endings, and with D3 chose the arrangement, and but for magnetic metals and some other magnets set the film's thinning and inner displacements and each slab's far face, which DFT holds as they are. r²SCAN+rVV10 in our DFT code (PAW, 480 eV, dipole correction) relaxed up to 6 Å on each side of the interface, and the same atoms of each slab alone, for up to three pairs of endings. The values are those of the pair with the highest work of separation less the cost of its two cuts, which is the potential's less what the bare slabs gain in DFT. Band edges are those of the unstrained bulk crystals in HSE06, plus any spin–orbit shift from r²SCAN in VASP, lined up by the atoms' potentials in each slab's middle, and followed to the interface along any field there.", "check_against_measurements": {"summary": "The valence offsets were compared with published measurements on 103 pairs, whatever face was measured, and the conduction offsets on 40, many of them derived from measured gaps. They were 0.91 and 0.93 eV off (root mean square). Half of the valence offsets were within 0.38 eV, but 19 missed by over 1 eV, and the worst by 3.9 eV. Sorted afterwards, those with a face that is said to be made neutral by a partly filled plane, or with a warning of a field, did no better than predicting no change, and those with a gap of over 6 eV were about 1.2 eV off. The work and the dipole are unchecked. About a fifth of the library was added after this comparison: most of its magnets, ordered alloys and semimetals, every crystal of over 24 atoms, and those with Pr, Nd or a noble gas.", "properties": {"valence offset": {"bar": "missed, with a mean error in a change of 0.92 eV, against a bar of 0.35 and 1.76 for predicting no change", "least_change_taken_as_resolved": "0.95 eV"}, "conduction offset": {"bar": "missed, with a mean error in a change of 0.70 eV, against a bar of 0.35 and 1.42 for predicting no change", "least_change_taken_as_resolved": "0.95 eV"}}}, "known_limit": "Our DFT code often warns that a k-mesh, which is shifted off Γ, lacks the crystal's symmetry. For 107 bulk crystals with that warning, the HSE06 gaps were within 0.1 eV of VASP's. Its effect on the slabs is untested.", "warnings": ["Nothing tests how far the two crystals would react in time, or whether this interface could be grown. Other faces, endings or oxygen contents can give very different values."], "caution": "Some of these results are doubtful; see the notes after them.", "substrate": {"formula": "MoS2", "space_group": "R3m", "lattice_lengths_A": [3.178, 3.178, 18.608], "face": "(0001)", "cells_in_the_ending": 1, "outer_planes_before_relaxing": "S, Mo at 1.6 Å", "on_the_relaxed_bare_face": "each element's outermost atom lies at a depth of 0.0 Å for S and 1.6 Å for Mo", "hse06_gap_eV": 1.41, "r2scan_rvv10_gap_without_spin_orbit_coupling_eV": 1.02, "spin_orbit_coupling_included": true, "bare_ionisation_energy_eV": 5.74, "bare_electron_affinity_eV": 4.33}, "film": {"formula": "CuGaSe2", "space_group": "I-42d", "lattice_lengths_A": [5.594, 5.594, 11.04], "face": "(101)", "cells_in_the_ending": 1, "outer_planes_before_relaxing": "Cu, Se at 0.6 Å, Cu at 1.2 Å, Se at 1.9 Å", "on_the_relaxed_bare_face": "each element's outermost atom lies at a depth of 0.0 Å for Se, 0.6 Å for Cu and 2.1 Å for Ga", "note": "The lattice lengths are the unstrained crystal's, and the bare levels the strained film's.", "hse06_gap_eV": 1.36, "r2scan_rvv10_gap_without_spin_orbit_coupling_eV": 0.59, "spin_orbit_coupling_included": true, "bare_ionisation_energy_eV": 5.53, "bare_electron_affinity_eV": 4.17}, "fit": "2 cells of CuGaSe₂(101) on 8 of MoS₂(0001), with [010] along [10-10], in 70.0 Å² and 176 atoms; the film is strained by +2.7% and −1.6% in the plane and −0.1% along its normal", "values": {"valence_offset_eV": 0.46, "conduction_offset_eV": 0.42, "work_of_separation_J_per_m2": 0.26, "shortest_distance_across_A": 2.27, "interface_dipole_eV": 0.26, "alignment": "staggered (type II), with the lower conduction edge in MoS₂ and the higher valence edge in CuGaSe₂"}, "standard_errors": {}, "definitions": {"valence_offset_eV": "The film's valence edge less the substrate's.", "conduction_offset_eV": "The film's conduction edge less the substrate's.", "work_of_separation_J_per_m2": "The energy to part the interface into two relaxed slabs, with the film still strained.", "shortest_distance_across_A": "The shortest distance between an atom of the substrate and one of the film.", "interface_dipole_eV": "How far joining raises the film's levels against the substrate's, from where a common vacuum level puts them."}, "search": ["the learned potential PET-MAD, with D3's dispersion, relaxed 32 placings of 2 pairs of endings, and has a work of separation of 0.29 J/m² for this one", "MoS₂ ends, before relaxing and in one cell of its face, in S, Mo at 1.6 Å", "CuGaSe₂ ends, before relaxing and in one cell of its face, in Cu, Se at 0.6 Å, Cu at 1.2 Å, Se at 1.9 Å"], "other_endings": ["in the same DFT with CuGaSe₂ ending in Se, Ga at 0.6 Å, Se at 1.3 Å, Ga at 1.9 Å, which ranks 0.04 J/m² behind: valence offset −0.01 eV, conduction offset −0.06 eV, dipole −0.10 eV and work of separation 0.22 J/m², with a bare ionisation energy of 5.65 eV for CuGaSe₂ and Se–S nearest across (its joined cell's furthest atom, of Ga, moved 0.74 Å)"], "bonding": "shortest distance across 2.27 Å (Cu–S, the film's atom first); contacts within 1.17 times their covalent radii and 0.7 Å of both atoms' shortest: Cu–S 2.9 per nm² at 2.27–2.31 Å", "structure": {"cell_A": [[0.0, 5.504, 0.0], [-12.71, 0.0, 0.0], [0.0, 0.0, 61.44]], "symbols": "S Mo S S Mo S S Mo S S Mo S S Mo S S Mo S S Mo S S Mo S S Mo S S Mo S S Mo S S Mo S S Mo S S Mo S S Mo S S Mo S S Mo S S Mo S S Mo S S Mo S S Mo S S Mo S S Mo S S Mo S S Mo S S Mo S S Mo S S Mo S S Mo S S Mo S S Mo S S Mo S Se Ga Se Ga Se Cu Se Cu Se Ga Se Ga Se Cu Se Cu Se Ga Se Ga Se Cu Se Cu Se Ga Se Ga Se Cu Se Cu Se Ga Se Ga Se Cu Se Cu Se Ga Se Ga Se Cu Se Cu Se Ga Se Ga Se Cu Se Cu Se Ga Se Ga Se Cu Se Cu Se Ga Se Ga Se Cu Se Cu Se Ga Se Ga Se Cu Se Cu", "substrate_atoms": 96, "positions_from_the_learned_potential_A": [[-7.95, 0.93, 6.73], [-7.95, 2.76, 8.29], [-7.95, 0.93, 9.84], [-9.53, 0.0, 12.88], [-9.53, 1.83, 14.43], [-9.53, 0.0, 15.99], [-9.53, 1.83, 19.08], [-7.94, 0.92, 20.63], [-9.53, 1.83, 22.19], [-7.93, 0.9, 25.19], [-7.93, 2.74, 26.73], [-7.95, 0.92, 28.29], [-9.53, 3.68, 6.73], [-9.54, 0.01, 8.29], [-9.53, 3.68, 9.84], [-11.12, 2.75, 12.88], [-11.12, 4.59, 14.43], [-11.12, 2.75, 15.99], [-11.12, 4.59, 19.08], [-9.53, 3.67, 20.63], [-11.12, 4.59, 22.19], [-9.52, 3.66, 25.19], [-9.53, 5.49, 26.75], [-9.5, 3.67, 28.31], [-4.77, 0.93, 6.73], [-4.77, 2.76, 8.29], [-4.77, 0.93, 9.84], [-6.36, 0.0, 12.88], [-6.36, 1.83, 14.43], [-6.36, 0.0, 15.99], [-6.36, 1.83, 19.08], [-4.77, 0.92, 20.63], [-6.36, 1.83, 22.19], [-4.75, 0.89, 25.22], [-4.75, 2.73, 26.77], [-4.79, 0.89, 28.36], [-6.36, 3.68, 6.73], [-6.36, 0.01, 8.29], [-6.36, 3.68, 9.84], [-7.94, 2.75, 12.88], [-7.94, 4.59, 14.43], [-7.94, 2.75, 15.99], [-7.94, 4.59, 19.08], [-6.36, 3.67, 20.63], [-7.94, 4.59, 22.19], [-6.33, 3.64, 25.19], [-6.35, 5.48, 26.76], [-6.34, 3.63, 28.28], [-1.59, 0.93, 6.73], [-1.59, 2.76, 8.29], [-1.59, 0.93, 9.84], [-3.18, 0.0, 12.88], [-3.18, 1.83, 14.43], [-3.18, 0.0, 15.99], [-3.18, 1.83, 19.08], [-1.59, 0.92, 20.63], [-3.18, 1.83, 22.19], [-1.59, 0.91, 25.21], [-1.58, 2.73, 26.79], [-1.59, 0.88, 28.29], [-3.18, 3.68, 6.73], [-3.18, 0.01, 8.29], [-3.18, 3.68, 9.84], [-4.77, 2.75, 12.88], [-4.77, 4.59, 14.43], [-4.77, 2.75, 15.99], [-4.77, 4.59, 19.08], [-3.18, 3.67, 20.63], [-4.77, 4.59, 22.19], [-3.16, 3.65, 25.22], [-3.17, 5.47, 26.77], [-3.17, 3.65, 28.34], [-11.12, 0.93, 6.73], [-11.12, 2.76, 8.29], [-11.12, 0.93, 9.84], [-0.0, 0.0, 12.88], [-0.0, 1.83, 14.43], [-12.71, 0.0, 15.99], [-0.0, 1.83, 19.08], [-11.12, 0.92, 20.63], [-12.71, 1.83, 22.19], [-11.11, 0.92, 25.2], [-11.08, 2.74, 26.77], [-11.1, 0.92, 28.32], [-0.0, 3.68, 6.73], [-0.0, 0.01, 8.29], [-0.0, 3.68, 9.84], [-1.59, 2.75, 12.88], [-1.59, 4.59, 14.43], [-1.59, 2.75, 15.99], [-1.59, 4.59, 19.08], [-0.0, 3.67, 20.63], [-1.59, 4.59, 22.19], [-12.7, 3.66, 25.24], [-12.69, 0.01, 26.76], [-12.66, 3.7, 28.33], [-3.54, 4.97, 54.71], [-8.16, 3.18, 53.51], [-6.05, 2.13, 53.7], [-4.26, 3.57, 52.92], [-8.63, 5.04, 52.13], [-6.68, 0.93, 51.71], [-4.86, 4.98, 51.01], [-2.94, 0.78, 50.38], [-7.37, 2.21, 49.78], [-5.48, 3.58, 49.14], [-3.57, 2.19, 48.51], [-8.01, 0.82, 47.9], [-6.09, 4.97, 47.25], [-4.18, 0.81, 46.64], [-8.62, 2.24, 46.02], [-6.7, 3.57, 45.4], [-4.8, 2.21, 44.8], [-2.88, 3.58, 44.15], [-7.33, 4.94, 43.53], [-5.42, 0.82, 42.91], [-3.49, 4.97, 42.26], [-7.94, 3.56, 41.66], [-6.02, 2.24, 41.03], [-4.11, 3.57, 40.41], [-8.56, 4.97, 39.81], [-6.64, 0.83, 39.16], [-4.73, 4.94, 38.54], [-2.82, 0.82, 37.92], [-7.25, 2.22, 37.27], [-5.34, 3.56, 36.67], [-3.42, 2.24, 36.05], [-7.87, 0.81, 35.41], [-5.96, 4.97, 34.84], [-4.09, 0.85, 34.16], [-8.5, 2.24, 33.59], [-6.6, 3.66, 32.89], [-4.69, 2.23, 32.24], [-8.95, 0.51, 32.12], [-7.29, 4.86, 31.01], [-5.49, 0.79, 30.53], [-9.89, 2.21, 54.71], [-1.8, 0.43, 53.51], [-12.41, 4.88, 53.7], [-10.62, 0.82, 52.92], [-2.28, 2.29, 52.13], [-0.33, 3.69, 51.71], [-11.22, 2.22, 51.01], [-9.3, 3.53, 50.38], [-1.02, 4.96, 49.78], [-11.83, 0.83, 49.14], [-9.92, 4.94, 48.51], [-1.66, 3.58, 47.9], [-12.44, 2.22, 47.25], [-10.53, 3.56, 46.64], [-2.26, 4.99, 46.02], [-0.35, 0.81, 45.4], [-11.15, 4.97, 44.8], [-9.23, 0.83, 44.15], [-0.97, 2.19, 43.53], [-11.77, 3.58, 42.91], [-9.85, 2.22, 42.26], [-1.58, 0.81, 41.66], [-12.37, 4.99, 41.03], [-10.46, 0.81, 40.41], [-2.2, 2.21, 39.81], [-0.28, 3.58, 39.16], [-11.09, 2.19, 38.54], [-9.17, 3.58, 37.92], [-0.9, 4.97, 37.27], [-11.69, 0.81, 36.67], [-9.78, 4.99, 36.05], [-1.51, 3.55, 35.44], [-12.3, 2.23, 34.87], [-10.43, 3.6, 34.14], [-2.15, 4.99, 33.65], [-0.24, 0.88, 32.98], [-11.08, 4.96, 32.2], [-2.57, 3.27, 32.16], [-1.02, 1.96, 31.09], [-12.28, 3.69, 30.6]], "relaxed_positions_A": [[-7.95, 0.93, 6.73], [-7.95, 2.76, 8.29], [-7.95, 0.93, 9.84], [-9.53, 0.0, 12.88], [-9.53, 1.83, 14.43], [-9.53, 0.0, 15.99], [-9.53, 1.83, 19.08], [-7.94, 0.92, 20.63], [-9.53, 1.83, 22.19], [-7.94, 0.9, 25.22], [-7.93, 2.74, 26.76], [-7.95, 0.92, 28.31], [-9.53, 3.68, 6.73], [-9.54, 0.01, 8.29], [-9.53, 3.68, 9.84], [-11.12, 2.75, 12.88], [-11.12, 4.59, 14.43], [-11.12, 2.75, 15.99], [-11.12, 4.59, 19.08], [-9.53, 3.67, 20.63], [-11.12, 4.59, 22.19], [-9.53, 3.66, 25.22], [-9.53, 5.49, 26.78], [-9.51, 3.66, 28.34], [-4.77, 0.93, 6.73], [-4.77, 2.76, 8.29], [-4.77, 0.93, 9.84], [-6.36, 0.0, 12.88], [-6.36, 1.83, 14.43], [-6.36, 0.0, 15.99], [-6.36, 1.83, 19.08], [-4.77, 0.92, 20.63], [-6.36, 1.83, 22.19], [-4.75, 0.89, 25.25], [-4.75, 2.73, 26.79], [-4.8, 0.89, 28.39], [-6.36, 3.68, 6.73], [-6.36, 0.01, 8.29], [-6.36, 3.68, 9.84], [-7.94, 2.75, 12.88], [-7.94, 4.59, 14.43], [-7.94, 2.75, 15.99], [-7.94, 4.59, 19.08], [-6.36, 3.67, 20.63], [-7.94, 4.59, 22.19], [-6.33, 3.65, 25.22], [-6.36, 5.48, 26.78], [-6.34, 3.63, 28.31], [-1.59, 0.93, 6.73], [-1.59, 2.76, 8.29], [-1.59, 0.93, 9.84], [-3.18, 0.0, 12.88], [-3.18, 1.83, 14.43], [-3.18, 0.0, 15.99], [-3.18, 1.83, 19.08], [-1.59, 0.92, 20.63], [-3.18, 1.83, 22.19], [-1.59, 0.91, 25.24], [-1.58, 2.74, 26.82], [-1.59, 0.88, 28.32], [-3.18, 3.68, 6.73], [-3.18, 0.01, 8.29], [-3.18, 3.68, 9.84], [-4.77, 2.75, 12.88], [-4.77, 4.59, 14.43], [-4.77, 2.75, 15.99], [-4.77, 4.59, 19.08], [-3.18, 3.67, 20.63], [-4.77, 4.59, 22.19], [-3.16, 3.65, 25.25], [-3.18, 5.47, 26.8], [-3.17, 3.64, 28.37], [-11.12, 0.93, 6.73], [-11.12, 2.76, 8.29], [-11.12, 0.93, 9.84], [0.0, 0.0, 12.88], [0.0, 1.83, 14.43], [-12.71, 0.0, 15.99], [0.0, 1.83, 19.08], [-11.12, 0.92, 20.63], [-12.71, 1.83, 22.19], [-11.11, 0.92, 25.23], [-11.1, 2.74, 26.79], [-11.1, 0.91, 28.35], [-0.0, 3.68, 6.73], [-0.0, 0.01, 8.29], [-0.0, 3.68, 9.84], [-1.59, 2.75, 12.88], [-1.59, 4.59, 14.43], [-1.59, 2.75, 15.99], [-1.59, 4.59, 19.08], [0.0, 3.67, 20.63], [-1.59, 4.59, 22.19], [-12.7, 3.66, 25.26], [-12.69, 0.01, 26.78], [-12.66, 3.69, 28.37], [-3.53, 4.98, 54.72], [-8.15, 3.19, 53.53], [-6.04, 2.14, 53.71], [-4.25, 3.58, 52.94], [-8.62, 5.05, 52.15], [-6.68, 0.95, 51.73], [-4.86, 4.99, 51.03], [-2.94, 0.79, 50.4], [-7.37, 2.22, 49.8], [-5.47, 3.59, 49.15], [-3.56, 2.2, 48.53], [-8.0, 0.83, 47.91], [-6.08, 4.98, 47.26], [-4.17, 0.82, 46.66], [-8.61, 2.25, 46.04], [-6.7, 3.58, 45.41], [-4.79, 2.23, 44.81], [-2.87, 3.59, 44.17], [-7.32, 4.95, 43.54], [-5.41, 0.83, 42.93], [-3.48, 4.98, 42.28], [-7.93, 3.57, 41.67], [-6.01, 2.25, 41.05], [-4.1, 3.58, 40.43], [-8.55, 4.98, 39.83], [-6.63, 0.84, 39.18], [-4.72, 4.95, 38.56], [-2.81, 0.83, 37.94], [-7.24, 2.23, 37.29], [-5.33, 3.57, 36.69], [-3.41, 2.25, 36.06], [-7.87, 0.83, 35.44], [-5.96, 4.98, 34.86], [-4.08, 0.85, 34.19], [-8.49, 2.25, 33.61], [-6.6, 3.67, 32.91], [-4.7, 2.24, 32.26], [-8.97, 0.53, 32.13], [-7.3, 4.88, 31.02], [-5.48, 0.79, 30.55], [-9.88, 2.22, 54.72], [-1.79, 0.44, 53.53], [-12.4, 4.89, 53.71], [-10.61, 0.83, 52.94], [-2.27, 2.3, 52.15], [-0.32, 3.7, 51.73], [-11.21, 2.24, 51.03], [-9.29, 3.54, 50.4], [-1.01, 4.97, 49.8], [-11.82, 0.84, 49.15], [-9.92, 4.95, 48.53], [-1.65, 3.59, 47.91], [-12.44, 2.23, 47.26], [-10.52, 3.57, 46.66], [-2.25, 5.0, 46.04], [-0.34, 0.82, 45.41], [-11.14, 4.98, 44.81], [-9.23, 0.84, 44.17], [-0.96, 2.2, 43.54], [-11.76, 3.59, 42.93], [-9.84, 2.23, 42.28], [-1.57, 0.82, 41.67], [-12.37, 5.0, 41.05], [-10.45, 0.82, 40.43], [-2.19, 2.23, 39.83], [-0.27, 3.59, 39.18], [-11.08, 2.2, 38.56], [-9.17, 3.59, 37.94], [-0.89, 4.98, 37.29], [-11.69, 0.82, 36.69], [-9.77, 5.0, 36.06], [-1.51, 3.56, 35.47], [-12.29, 2.25, 34.89], [-10.42, 3.61, 34.17], [-2.14, 5.0, 33.67], [-0.23, 0.9, 33.01], [-11.08, 4.97, 32.22], [-2.59, 3.3, 32.19], [-1.05, 1.96, 31.1], [-12.3, 3.69, 30.65]], "largest_force_eV_per_A": 0.069}, "notes_on_the_results": {"warnings": ["Alone, the slab of CuGaSe₂ has rearranged, moving an atom of Cu by 1.2 Å. Its bare levels are that slab's, and the work is measured against it."]}, "run_times": ["structure search with the learned potential PET-MAD and D3 (176 atoms): 413 s on 16 vCPUs (AMD EPYC).", "r²SCAN+rVV10 potentials and edges of a bulk crystal in our DFT code, 2 runs (3 to 8 atoms): 7 to 9 s each on 16 vCPUs (AMD EPYC).", "HSE06 band edges of a bulk crystal in our DFT code, 2 runs (3 to 8 atoms): 14 to 17 s each on 16 vCPUs (AMD EPYC).", "r²SCAN+rVV10 relaxation of a slab in our DFT code, 5 runs (80 to 176 atoms): 54 to 615 s each on 16 vCPUs (AMD EPYC, Intel Xeon).", "r²SCAN+rVV10 single point of a slab in our DFT code, 5 runs (80 to 176 atoms): 62 to 319 s each on 16 vCPUs (AMD EPYC, Intel Xeon)."]}